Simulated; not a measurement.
{"series": "On metals with an adatom, a metal atom takes 1 CH₃COO", "what_changes": "the surface", "about": "These values are gathered from the members' own records, and the series may have further members that aren't given here. A pair of members is compared in the methods that have both. The methods disagree on it if two put it in opposite orders, each by more than any stated margin, and it's otherwise too close to tell if one is within that margin. Signs are counted likewise. A percentage is null where the mean size is within the margin. Agreement between methods doesn't show that they're right.", "quantities": [{"quantity": "the energy to take up the last ligand from its acid, in eV", "methods_and_checks": ["A model of a step in thermal atomic layer etching. Materials and reagents are varied systematically, so this pair needn't be a known or workable etch. Each value is the energy of its equation's right side less the left, so a large positive one is a very unfavourable step. What isn't in square brackets is a gas. Each gas is the one written molecule, though some would condense or form dimers, as those of Al and Ga do strongly. Plane-wave PAW DFT, with no zero-point terms. Learned potentials proposed the structures, r²SCAN+rVV10 converged them, and any other method is a single point on those. RPBE has no dispersion term, so can put a state that dispersion binds, as it does a large adsorbed molecule, far too high. This sort of step hasn't been checked against measurements on surfaces."], "members": [{"member": "Co(0001) with an adatom", "note": "[surface] + CH₃COOH → [Co with 1 CH₃COO] + 0.5 H₂. Its own record lists a doubt.", "r²SCAN+rVV10": -1.84, "rev-vdW-DF2": -1.34, "RPBE": -0.54}, {"member": "Cu(111) with an adatom", "note": "[surface] + CH₃COOH → [Cu with 1 CH₃COO] + 0.5 H₂.", "r²SCAN+rVV10": -1.21, "rev-vdW-DF2": -0.88, "RPBE": -0.25}, {"member": "Fe(110) with an adatom", "note": "[surface] + CH₃COOH → [Fe with 1 CH₃COO] + 0.5 H₂. By a learned potential, the surface with 1 CH₃COO on its Fe atom is metastable by about 0.4 eV.", "r²SCAN+rVV10": -2.13, "rev-vdW-DF2": -1.7, "RPBE": -0.92}, {"member": "Ni(111) with an adatom", "note": "[surface] + CH₃COOH → [Ni with 1 CH₃COO] + 0.5 H₂.", "r²SCAN+rVV10": -1.72, "rev-vdW-DF2": -1.28, "RPBE": -0.61}], "agreement": {"margin": 0.03, "rev-vdW-DF2 against r²SCAN+rVV10": {"on_each_member's_sign": {"agree": 4, "disagree": 0}, "on_each_pair's_order": {"agree": 6, "disagree": 0}, "mean_difference": 0.425, "mean_absolute_difference_as_percent_of_the_mean_size": 24.6, "mean_absolute_difference_in_changes_between_members_as_percent_of_their_mean_size": 18.1}, "RPBE against r²SCAN+rVV10": {"on_each_member's_sign": {"agree": 4, "disagree": 0}, "on_each_pair's_order": {"agree": 5, "disagree": 1}, "mean_difference": 1.15, "mean_absolute_difference_as_percent_of_the_mean_size": 66.4, "mean_absolute_difference_in_changes_between_members_as_percent_of_their_mean_size": 38.9}}}, {"quantity": "the energy for the atom to leave with its ligands, in eV", "methods_and_checks": ["A model of a step in thermal atomic layer etching. Materials and reagents are varied systematically, so this pair needn't be a known or workable etch. Each value is the energy of its equation's right side less the left, so a large positive one is a very unfavourable step. What isn't in square brackets is a gas. Each gas is the one written molecule, though some would condense or form dimers, as those of Al and Ga do strongly. Plane-wave PAW DFT, with no zero-point terms. Learned potentials proposed the structures, r²SCAN+rVV10 converged them, and any other method is a single point on those. RPBE has no dispersion term, so can put a state that dispersion binds, as it does a large adsorbed molecule, far too high. This sort of step hasn't been checked against measurements on surfaces."], "members": [{"member": "Co(0001) with an adatom", "note": "[Co with 1 CH₃COO] → [flat surface] + Co(CH₃COO). Its own record lists a doubt.", "r²SCAN+rVV10": 4.59, "rev-vdW-DF2": 4.17, "RPBE": 3.03}, {"member": "Cu(111) with an adatom", "note": "[Cu with 1 CH₃COO] → [flat surface] + Cu(CH₃COO).", "r²SCAN+rVV10": 3.44, "rev-vdW-DF2": 2.87, "RPBE": 1.96}, {"member": "Fe(110) with an adatom", "note": "[Fe with 1 CH₃COO] → [flat surface] + Fe(CH₃COO). By a learned potential, the surface with 1 CH₃COO on its Fe atom is metastable by about 0.4 eV.", "r²SCAN+rVV10": 4.88, "rev-vdW-DF2": 4.67, "RPBE": 3.52}, {"member": "Ni(111) with an adatom", "note": "[Ni with 1 CH₃COO] → [flat surface] + Ni(CH₃COO).", "r²SCAN+rVV10": 3.74, "rev-vdW-DF2": 3.48, "RPBE": 2.47}], "agreement": {"margin": 0.03, "all methods but RPBE": {"on_each_member's_sign": {"agree": 4, "disagree": 0}, "on_each_pair's_order": {"agree": 6, "disagree": 0}}, "all methods": {"on_each_member's_sign": {"agree": 4, "disagree": 0}, "on_each_pair's_order": {"agree": 6, "disagree": 0}}, "rev-vdW-DF2 against r²SCAN+rVV10": {"on_each_member's_sign": {"agree": 4, "disagree": 0}, "on_each_pair's_order": {"agree": 6, "disagree": 0}, "mean_difference": -0.365, "mean_absolute_difference_as_percent_of_the_mean_size": 8.8, "mean_absolute_difference_in_changes_between_members_as_percent_of_their_mean_size": 24.0}, "RPBE against r²SCAN+rVV10": {"on_each_member's_sign": {"agree": 4, "disagree": 0}, "on_each_pair's_order": {"agree": 6, "disagree": 0}, "mean_difference": -1.42, "mean_absolute_difference_as_percent_of_the_mean_size": 34.1, "mean_absolute_difference_in_changes_between_members_as_percent_of_their_mean_size": 19.1}}}, {"quantity": "the energy of the whole removal from this site, in eV", "methods_and_checks": ["A model of a step in thermal atomic layer etching. Materials and reagents are varied systematically, so this pair needn't be a known or workable etch. Each value is the energy of its equation's right side less the left, so a large positive one is a very unfavourable step. What isn't in square brackets is a gas. Each gas is the one written molecule, though some would condense or form dimers, as those of Al and Ga do strongly. Plane-wave PAW DFT, with no zero-point terms. Learned potentials proposed the structures, r²SCAN+rVV10 converged them, and any other method is a single point on those. RPBE has no dispersion term, so can put a state that dispersion binds, as it does a large adsorbed molecule, far too high. This sort of step hasn't been checked against measurements on surfaces."], "members": [{"member": "Co(0001) with an adatom", "note": "[surface] + CH₃COOH → [flat surface] + Co(CH₃COO) + 0.5 H₂. Its own record lists a doubt.", "r²SCAN+rVV10": 2.75, "rev-vdW-DF2": 2.83, "RPBE": 2.49}, {"member": "Cu(111) with an adatom", "note": "[surface] + CH₃COOH → [flat surface] + Cu(CH₃COO) + 0.5 H₂.", "r²SCAN+rVV10": 2.24, "rev-vdW-DF2": 1.99, "RPBE": 1.71}, {"member": "Fe(110) with an adatom", "note": "[surface] + CH₃COOH → [flat surface] + Fe(CH₃COO) + 0.5 H₂.", "r²SCAN+rVV10": 2.75, "rev-vdW-DF2": 2.98, "RPBE": 2.6}, {"member": "Ni(111) with an adatom", "note": "[surface] + CH₃COOH → [flat surface] + Ni(CH₃COO) + 0.5 H₂.", "r²SCAN+rVV10": 2.02, "rev-vdW-DF2": 2.21, "RPBE": 1.86}], "agreement": {"margin": 0.03, "all methods but RPBE": {"on_each_member's_sign": {"agree": 4, "disagree": 0}, "on_each_pair's_order": {"agree": 4, "disagree": 1, "too_close_to_tell": 1}}, "all methods": {"on_each_member's_sign": {"agree": 4, "disagree": 0}, "on_each_pair's_order": {"agree": 4, "disagree": 1, "too_close_to_tell": 1}}, "rev-vdW-DF2 against r²SCAN+rVV10": {"on_each_member's_sign": {"agree": 4, "disagree": 0}, "on_each_pair's_order": {"agree": 4, "disagree": 1, "too_close_to_tell": 1}, "mean_difference": 0.0625, "mean_absolute_difference_as_percent_of_the_mean_size": 7.7, "mean_absolute_difference_in_changes_between_members_as_percent_of_their_mean_size": 57.4}, "RPBE against r²SCAN+rVV10": {"on_each_member's_sign": {"agree": 4, "disagree": 0}, "on_each_pair's_order": {"agree": 4, "disagree": 1, "too_close_to_tell": 1}, "mean_difference": -0.275, "mean_absolute_difference_as_percent_of_the_mean_size": 11.3, "mean_absolute_difference_in_changes_between_members_as_percent_of_their_mean_size": 45.9}}}, {"quantity": "the energy of the whole removal from the bulk crystal, in eV", "methods_and_checks": ["A model of a step in thermal atomic layer etching. Materials and reagents are varied systematically, so this pair needn't be a known or workable etch. Each value is the energy of its equation's right side less the left, so a large positive one is a very unfavourable step. What isn't in square brackets is a gas. Each gas is the one written molecule, though some would condense or form dimers, as those of Al and Ga do strongly. Plane-wave PAW DFT, with no zero-point terms. Learned potentials proposed the structures, r²SCAN+rVV10 converged them, and any other method is a single point on those. RPBE has no dispersion term, so can put a state that dispersion binds, as it does a large adsorbed molecule, far too high. This sort of step hasn't been checked against measurements on surfaces."], "members": [{"member": "Co(0001) with an adatom", "note": "[Co's share of the crystal] + CH₃COOH → Co(CH₃COO) + 0.5 H₂. It doesn't depend on the face. Its own record lists a doubt.", "r²SCAN+rVV10": 3.6, "rev-vdW-DF2": 3.9, "RPBE": 3.33}, {"member": "Cu(111) with an adatom", "note": "[Cu's share of the crystal] + CH₃COOH → Cu(CH₃COO) + 0.5 H₂. It doesn't depend on the face.", "r²SCAN+rVV10": 3.2, "rev-vdW-DF2": 2.81, "RPBE": 2.42}, {"member": "Fe(110) with an adatom", "note": "[Fe's share of the crystal] + CH₃COOH → Fe(CH₃COO) + 0.5 H₂. It doesn't depend on the face.", "r²SCAN+rVV10": 3.33, "rev-vdW-DF2": 3.82, "RPBE": 3.28}, {"member": "Ni(111) with an adatom", "note": "[Ni's share of the crystal] + CH₃COOH → Ni(CH₃COO) + 0.5 H₂. It doesn't depend on the face.", "r²SCAN+rVV10": 3.32, "rev-vdW-DF2": 3.35, "RPBE": 2.86}], "agreement": {"margin": 0.03, "all methods but RPBE": {"on_each_member's_sign": {"agree": 4, "disagree": 0}, "on_each_pair's_order": {"agree": 5, "disagree": 0, "too_close_to_tell": 1}}, "all methods": {"on_each_member's_sign": {"agree": 4, "disagree": 0}, "on_each_pair's_order": {"agree": 5, "disagree": 0, "too_close_to_tell": 1}}, "rev-vdW-DF2 against r²SCAN+rVV10": {"on_each_member's_sign": {"agree": 4, "disagree": 0}, "on_each_pair's_order": {"agree": 5, "disagree": 0, "too_close_to_tell": 1}, "mean_difference": 0.107, "mean_absolute_difference_as_percent_of_the_mean_size": 9.0, "mean_absolute_difference_in_changes_between_members_as_percent_of_their_mean_size": 240.5}, "RPBE against r²SCAN+rVV10": {"on_each_member's_sign": {"agree": 4, "disagree": 0}, "on_each_pair's_order": {"agree": 5, "disagree": 0, "too_close_to_tell": 1}, "mean_difference": -0.39, "mean_absolute_difference_as_percent_of_the_mean_size": 11.6, "mean_absolute_difference_in_changes_between_members_as_percent_of_their_mean_size": 196.7}}}]}